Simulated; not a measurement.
{"series": "Ordered monolayers: R = benzyl; bare W(110); 4.04 molecules per nm²", "what_changes": "the head", "about": "These values are gathered from the members' own records, and the series may have further members that aren't given here. A pair of members is compared in the methods that have both. The methods disagree on it if two put it in opposite orders, each by more than any stated margin, and it's otherwise too close to tell if one is within that margin. Signs are counted likewise. A percentage is null where the mean size is within the margin. Agreement between methods doesn't show that they're right.", "quantities": [{"quantity": "the energy of the equation, per molecule, in eV", "methods_and_checks": ["Plane-wave PAW DFT in VASP 6.6.1, at 0 K with no vibrations. rev-vdW-DF2 relaxed the structures, and r²SCAN+rVV10, optB88-vdW and BEEF-vdW are single points on those. These calculations missed our marks against measured monolayers, as their changes of work function are off by 69 to 87%, mostly too negative, and their energies are unchecked. A second, harder search of 55 random layers found a packing over 0.1 eV lower for 3 of them, by up to 0.3 eV (16%). It moved their changes of work function, which depend strongly on the packing, by about 0.14 eV (12%) on average, and by up to 1.6 eV."], "members": [{"member": "R–COOH → RCOO* + ½ H₂", "note": "This layer is overcrowded: in rev-vdW-DF2 that of 3.54 per nm², at -3.24 eV a molecule, is lower even per area.", "rev-vdW-DF2": -2.57, "r²SCAN+rVV10": -2.76, "optB88-vdW": -2.81, "BEEF-vdW": -2.01}, {"member": "R–PO(OH)₂ → RPO₃H* + ½ H₂", "rev-vdW-DF2": -3.1, "r²SCAN+rVV10": -3.35, "optB88-vdW": -3.34, "BEEF-vdW": -2.4}, {"member": "R–SH → RS* + ½ H₂", "note": "This layer is overcrowded: in rev-vdW-DF2 that of 3.54 per nm², at -3.27 eV a molecule, is lower even per area. A ring has leant over, and binds the metal through its own carbons, so its values are unlike an upright layer's, which in BEEF-vdW is often the lower.", "rev-vdW-DF2": -2.85, "r²SCAN+rVV10": -3.03, "optB88-vdW": -2.79, "BEEF-vdW": -2.07}], "agreement": {"margin": 0.1, "all methods": {"on_each_member's_sign": {"agree": 3, "disagree": 0}, "on_each_pair's_order": {"agree": 2, "disagree": 0, "too_close_to_tell": 1}}, "r²SCAN+rVV10 against rev-vdW-DF2": {"on_each_member's_sign": {"agree": 3, "disagree": 0}, "on_each_pair's_order": {"agree": 3, "disagree": 0}, "mean_difference": -0.207, "mean_absolute_difference_as_percent_of_the_mean_size": 7.3, "mean_absolute_difference_in_changes_between_members_as_percent_of_their_mean_size": 13.2}, "optB88-vdW against rev-vdW-DF2": {"on_each_member's_sign": {"agree": 3, "disagree": 0}, "on_each_pair's_order": {"agree": 2, "disagree": 0, "too_close_to_tell": 1}, "mean_difference": -0.14, "mean_absolute_difference_as_percent_of_the_mean_size": 6.3, "mean_absolute_difference_in_changes_between_members_as_percent_of_their_mean_size": 56.6}, "BEEF-vdW against rev-vdW-DF2": {"on_each_member's_sign": {"agree": 3, "disagree": 0}, "on_each_pair's_order": {"agree": 2, "disagree": 0, "too_close_to_tell": 1}, "mean_difference": 0.68, "mean_absolute_difference_as_percent_of_the_mean_size": 23.9, "mean_absolute_difference_in_changes_between_members_as_percent_of_their_mean_size": 41.5}}}, {"quantity": "the change of work function, in eV", "methods_and_checks": ["Plane-wave PAW DFT in VASP 6.6.1, at 0 K with no vibrations. rev-vdW-DF2 relaxed the structures, and r²SCAN+rVV10, optB88-vdW and BEEF-vdW are single points on those. These calculations missed our marks against measured monolayers, as their changes of work function are off by 69 to 87%, mostly too negative, and their energies are unchecked. A second, harder search of 55 random layers found a packing over 0.1 eV lower for 3 of them, by up to 0.3 eV (16%). It moved their changes of work function, which depend strongly on the packing, by about 0.14 eV (12%) on average, and by up to 1.6 eV."], "members": [{"member": "R–COOH → RCOO* + ½ H₂", "note": "This layer is overcrowded: in rev-vdW-DF2 that of 3.54 per nm², at -3.24 eV a molecule, is lower even per area.", "rev-vdW-DF2": -1.83, "r²SCAN+rVV10": -1.99, "optB88-vdW": -1.77, "BEEF-vdW": -1.72}, {"member": "R–PO(OH)₂ → RPO₃H* + ½ H₂", "rev-vdW-DF2": -2.46, "r²SCAN+rVV10": -2.58, "optB88-vdW": -2.42, "BEEF-vdW": -2.36}, {"member": "R–SH → RS* + ½ H₂", "note": "This layer is overcrowded: in rev-vdW-DF2 that of 3.54 per nm², at -3.27 eV a molecule, is lower even per area. A ring has leant over, and binds the metal through its own carbons, so its values are unlike an upright layer's, which in BEEF-vdW is often the lower.", "rev-vdW-DF2": -1.47, "r²SCAN+rVV10": -1.57, "optB88-vdW": -1.42, "BEEF-vdW": -1.35}], "agreement": {"margin": 0.3, "all methods": {"on_each_member's_sign": {"agree": 3, "disagree": 0}, "on_each_pair's_order": {"agree": 3, "disagree": 0}}, "r²SCAN+rVV10 against rev-vdW-DF2": {"on_each_member's_sign": {"agree": 3, "disagree": 0}, "on_each_pair's_order": {"agree": 3, "disagree": 0}, "mean_difference": -0.127, "mean_absolute_difference_as_percent_of_the_mean_size": 6.6, "mean_absolute_difference_in_changes_between_members_as_percent_of_their_mean_size": 6.1}, "optB88-vdW against rev-vdW-DF2": {"on_each_member's_sign": {"agree": 3, "disagree": 0}, "on_each_pair's_order": {"agree": 3, "disagree": 0}, "mean_difference": 0.05, "mean_absolute_difference_as_percent_of_the_mean_size": 2.6, "mean_absolute_difference_in_changes_between_members_as_percent_of_their_mean_size": 2.0}, "BEEF-vdW against rev-vdW-DF2": {"on_each_member's_sign": {"agree": 3, "disagree": 0}, "on_each_pair's_order": {"agree": 3, "disagree": 0}, "mean_difference": 0.11, "mean_absolute_difference_as_percent_of_the_mean_size": 5.7, "mean_absolute_difference_in_changes_between_members_as_percent_of_their_mean_size": 2.0}}}]}